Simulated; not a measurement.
{"formula": "Ba2Ti7O16", "space_group": "R-3", "property": "pair of antisites", "of": {"defect": "Ba and Ti on each other's sites", "charge": 0}, "method": {"name": "r²SCAN supercell, relaxed in a fixed cell", "program": "dft", "known_error": "It wasn't checked against measurement; in our tests larger cells changed it by up to 0.52 eV, and may change it by more where the two atoms aren't neighbours or leave their sites."}, "notes": ["Only the neutral defect was calculated, though in a crystal with a gap a charged one may cost less.", "An element's sites are numbered in the order in which the structure lists them.", "The remaining notes are on the crystal's structure and ground state.", "The gap in r²SCAN is typically 20 to 30% too narrow, by our tests."], "values": {"energy_to_exchange_two_nearby_atoms_eV": null}, "structure": {"cell": {"a": 6.168, "c": 25.366}, "sites": [["Ba", "6c", 0, 0, 0.3337], ["Ti", "3a", 0, 0, 0], ["Ti", "18f", 0.0021, 0.3681, 0.8818], ["O", "6c", 0, 0, 0.2301], ["O", "6c", 0, 0, 0.436], ["O", "18f", 0.0057, 0.2589, 0.9526], ["O", "18f", 0.0161, 0.2803, 0.138]], "relaxed_in": "r²SCAN", "starting_structure": "a guess, made by putting other elements into a known structure and scaling its cell"}, "ground_state": {"method": "r²SCAN", "program": "dft", "energy_above_hull_meV_per_atom": 146, "magnetic_order": "none"}, "notes_on_the_results": {"notes": ["Its energy isn't settled. The crystal itself has a lower form, into which the defect lets it relax. With both atoms back on their own sites, the supercell of 100 atoms relaxes to 2 meV per atom under the crystal, or 0.21 eV in all. There Ti has moved furthest, by 0.37 Å, and to within 0.1 Å the space group is P-1. In a supercell of 100 atoms that repeats every 11.1 Å, the calculation gave 2.55 eV for the exchange of Ba–Ti2 (3.58 Å). The swap is set against the supercell relaxed without it, which lies 0.21 eV under the undistorted crystal. A lone swap's energy in this crystal may be very different, so nothing here counts as a value. A learned potential (PET-OMat) gave DFT its first guess."]}, "run_times": {"this_property": ["The learned potential PET-OMat, relaxations of a supercell with an antisite pair (100 atoms, 2 defect positions): 3.1 min on 16 vCPUs (AMD EPYC).", "r²SCAN relaxation in a fixed cell, 4 runs (100 atoms, 9 k-points): from 75 s to 1.9 min (both of those: 7 steps) on 16 vCPUs (Intel Xeon), summing to 6.3 min.", "r²SCAN single point, 9 runs (100 atoms): from 69 s (9 k-points, spin-polarised) to 2.8 min (3×3×3 k-mesh) on 16 vCPUs (Intel Xeon), summing to 17 min.", "r²SCAN single point, 2 runs (25 atoms): 14 s (36 k-points) and 27 s (108 k-points) on 4 vCPUs (Intel Xeon).", "Together these used 7.0 vCPU-hours.", "Its runs, timed or not, include those on the perfect crystal."]}}